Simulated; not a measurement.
{"material": "F-43m BN(110) on P2₁/c As₂Se₃(010)", "family": "junctions of semiconductors and insulators", "design": {"substrate": "As2Se3", "film": "BN F-43m", "fit": 1}, "method": "One abrupt interface between two stoichiometric slabs in vacuum, at 0 K, with the film strained to the substrate. Indices are on the axes of each space group's standard setting. Each crystal was relaxed beforehand in r²SCAN+rVV10 in VASP. The learned potential PET-MAD ranked its faces and endings, and with D3 chose the arrangement, and but for magnetic metals and some other magnets set the film's thinning and inner displacements and each slab's far face, which DFT holds as they are. r²SCAN+rVV10 in our DFT code (PAW, 480 eV, dipole correction) relaxed up to 6 Å on each side of the interface, and the same atoms of each slab alone, for up to three pairs of endings. The values are those of the pair with the highest work of separation less the cost of its two cuts, which is the potential's less what the bare slabs gain in DFT. Band edges are those of the unstrained bulk crystals in HSE06, plus any spin–orbit shift from r²SCAN in VASP, lined up by the atoms' potentials in each slab's middle, and followed to the interface along any field there.", "check_against_measurements": {"summary": "The valence offsets were compared with published measurements on 103 pairs, whatever face was measured, and the conduction offsets on 40, many of them derived from measured gaps. They were 0.91 and 0.93 eV off (root mean square). Half of the valence offsets were within 0.38 eV, but 19 missed by over 1 eV, and the worst by 3.9 eV. Sorted afterwards, those with a face that is said to be made neutral by a partly filled plane, or with a warning of a field, did no better than predicting no change, and those with a gap of over 6 eV were about 1.2 eV off. The work and the dipole are unchecked. About a fifth of the library was added after this comparison: most of its magnets, ordered alloys and semimetals, every crystal of over 24 atoms, and those with Pr, Nd or a noble gas.", "properties": {"valence offset": {"bar": "missed, with a mean error in a change of 0.92 eV, against a bar of 0.35 and 1.76 for predicting no change", "least_change_taken_as_resolved": "0.95 eV"}, "conduction offset": {"bar": "missed, with a mean error in a change of 0.70 eV, against a bar of 0.35 and 1.42 for predicting no change", "least_change_taken_as_resolved": "0.95 eV"}}}, "known_limit": "Our DFT code often warns that a k-mesh, which is shifted off Γ, lacks the crystal's symmetry. For 107 bulk crystals with that warning, the HSE06 gaps were within 0.1 eV of VASP's. Its effect on the slabs is untested.", "warnings": ["Nothing tests how far the two crystals would react in time, or whether this interface could be grown. Other faces, endings or oxygen contents can give very different values."], "substrate": {"formula": "As2Se3", "space_group": "P2_1/c", "lattice_lengths_A": [4.306, 9.982, 12.828], "face": "(010)", "cells_in_the_ending": 1, "outer_planes_before_relaxing": "Se₂, As₂Se at 1.0 Å, As₂Se at 2.2 Å, Se₂ at 3.0 Å", "on_the_relaxed_bare_face": "each element's outermost atom lies at a depth of 0.0 Å for Se and 0.8 Å for As", "hse06_gap_eV": 1.96, "r2scan_rvv10_gap_without_spin_orbit_coupling_eV": 1.47, "spin_orbit_coupling_included": true, "bare_ionisation_energy_eV": 5.66, "bare_electron_affinity_eV": 3.69}, "film": {"formula": "BN", "space_group": "F-43m", "lattice_lengths_A": [3.611, 3.611, 3.611], "face": "(110)", "cells_in_the_ending": 1, "outer_planes_before_relaxing": "BN, BN at 1.3 Å, BN at 2.6 Å", "on_the_relaxed_bare_face": "each element's outermost atom lies at a depth of 0.0 Å for N and 0.2 Å for B", "note": "The lattice lengths are the unstrained crystal's, and the bare levels the strained film's.", "hse06_gap_eV": 5.79, "r2scan_rvv10_gap_without_spin_orbit_coupling_eV": 4.96, "spin_orbit_coupling_included": false, "bare_ionisation_energy_eV": 7.88, "bare_electron_affinity_eV": 2.08}, "fit": "6 cells of BN(110) on 1 of As₂Se₃(010), with [1-1-2] along [100], in 52.2 Å² and 182 atoms; the film is strained by −2.4% and −3.3% in the plane and +0.5% along its normal", "values": {"valence_offset_eV": -1.96, "conduction_offset_eV": 1.87, "work_of_separation_J_per_m2": 0.33, "shortest_distance_across_A": 2.94, "interface_dipole_eV": 0.26, "alignment": "straddling (type I), with the lower conduction edge in As₂Se₃ and the higher valence edge in As₂Se₃"}, "standard_errors": {}, "definitions": {"valence_offset_eV": "The film's valence edge less the substrate's.", "conduction_offset_eV": "The film's conduction edge less the substrate's.", "work_of_separation_J_per_m2": "The energy to part the interface into two relaxed slabs, with the film still strained.", "shortest_distance_across_A": "The shortest distance between an atom of the substrate and one of the film.", "interface_dipole_eV": "How far joining raises the film's levels against the substrate's, from where a common vacuum level puts them."}, "search": ["the learned potential PET-MAD, with D3's dispersion, relaxed 32 placings, and has a work of separation of 0.34 J/m² for this one", "As₂Se₃ ends, before relaxing and in one cell of its face, in Se₂, As₂Se at 1.0 Å, As₂Se at 2.2 Å, Se₂ at 3.0 Å", "BN ends, before relaxing and in one cell of its face, in BN, BN at 1.3 Å, BN at 2.6 Å"], "other_endings": [], "bonding": "shortest distance across 2.94 Å (B–Se, the film's atom first); contacts within 1.17 times their covalent radii and 0.7 Å of both atoms' shortest: none", "structure": {"cell_A": [[4.306, 0.0, 0.0], [-0.109, 12.122, 0.0], [0.0, 0.0, 51.84]], "symbols": "Se Se As As Se Se As As Se Se Se Se As As Se Se As As Se Se Se Se As As Se Se As As Se Se Se Se As As Se Se As As Se Se Se Se As As Se Se As As Se Se B N B N B N B N B N B N B N B N B N B N B N B N B N B N B N B N B N B N B N B N B N B N B N B N B N B N B N B N B N B N B N B N B N B N B N B N B N B N B N B N B N B N B N B N B N B N B N B N B N B N B N B N B N B N B N B N B N B N B N B N B N B N B N B N B N B N", "substrate_atoms": 50, "positions_from_the_learned_potential_A": [[2.31, 10.37, 6.71], [2.38, 4.96, 6.86], [3.85, 12.05, 7.56], [3.94, 3.3, 7.7], [0.33, 7.64, 7.76], [2.53, 1.57, 8.7], [1.75, 9.35, 8.79], [1.75, 6.02, 8.91], [0.17, 11.0, 9.62], [0.22, 4.33, 9.79], [4.12, 7.92, 11.69], [4.18, 1.18, 11.98], [2.62, 6.2, 12.54], [2.61, 2.86, 12.76], [1.81, 10.65, 12.8], [4.01, 4.59, 13.76], [0.4, 8.92, 13.81], [0.52, 0.13, 14.03], [1.97, 7.25, 14.59], [2.02, 1.86, 14.88], [2.17, 10.26, 16.68], [2.23, 4.88, 16.97], [3.68, 11.99, 17.53], [3.8, 3.2, 17.75], [0.18, 7.53, 17.8], [2.39, 1.47, 18.76], [1.59, 9.26, 18.8], [1.58, 5.93, 19.02], [0.02, 10.94, 19.58], [0.07, 4.2, 19.87], [4.12, 7.92, 21.67], [4.18, 1.18, 21.96], [2.62, 6.2, 22.52], [2.61, 2.86, 22.74], [1.81, 10.65, 22.79], [4.01, 4.59, 23.75], [0.4, 8.92, 23.79], [0.52, 0.13, 24.01], [1.97, 7.25, 24.57], [2.02, 1.86, 24.86], [2.36, 10.34, 26.77], [2.32, 4.94, 26.92], [3.88, 12.05, 27.62], [3.91, 3.27, 27.67], [0.34, 7.65, 27.89], [2.56, 1.54, 28.78], [1.79, 9.34, 28.89], [1.73, 5.96, 29.01], [0.24, 11.02, 29.68], [0.08, 4.34, 29.75], [2.16, 11.7, 44.89], [2.0, 10.3, 45.13], [2.74, 9.78, 43.86], [4.17, 10.3, 43.84], [0.59, 9.79, 42.52], [2.03, 10.29, 42.54], [2.74, 9.79, 41.26], [4.18, 10.29, 41.26], [2.01, 11.81, 39.98], [2.02, 10.29, 39.98], [2.74, 9.79, 38.69], [4.18, 10.29, 38.69], [0.59, 9.79, 37.41], [2.02, 10.29, 37.41], [2.74, 9.79, 36.13], [4.18, 10.29, 36.13], [0.59, 9.79, 34.87], [2.02, 10.29, 34.85], [2.74, 9.79, 33.53], [4.16, 10.3, 33.54], [0.73, 9.69, 32.49], [1.99, 10.31, 32.26], [0.74, 9.68, 44.89], [0.58, 8.28, 45.13], [1.33, 7.76, 43.86], [2.75, 8.27, 43.84], [3.48, 7.77, 42.52], [0.61, 8.27, 42.54], [1.32, 7.77, 41.26], [2.76, 8.27, 41.26], [0.59, 9.79, 39.98], [0.61, 8.27, 39.98], [1.32, 7.77, 38.69], [2.76, 8.27, 38.69], [3.48, 7.77, 37.41], [0.61, 8.27, 37.41], [1.32, 7.77, 36.13], [2.76, 8.27, 36.13], [3.48, 7.77, 34.87], [0.61, 8.27, 34.84], [1.32, 7.77, 33.53], [2.74, 8.28, 33.54], [3.62, 7.67, 32.48], [0.57, 8.29, 32.24], [2.21, 5.64, 44.89], [2.05, 4.24, 45.13], [2.8, 3.72, 43.86], [4.22, 4.23, 43.84], [0.64, 3.72, 42.52], [2.08, 4.23, 42.54], [2.8, 3.73, 41.26], [4.23, 4.23, 41.26], [2.06, 5.75, 39.98], [2.08, 4.23, 39.98], [2.8, 3.73, 38.69], [4.23, 4.23, 38.69], [0.64, 3.73, 37.41], [2.08, 4.23, 37.41], [2.8, 3.73, 36.13], [4.23, 4.23, 36.13], [0.65, 3.73, 34.87], [2.08, 4.23, 34.85], [2.8, 3.73, 33.54], [4.22, 4.24, 33.54], [0.79, 3.62, 32.48], [2.05, 4.25, 32.27], [3.63, 7.66, 44.89], [3.47, 6.26, 45.13], [4.22, 5.74, 43.86], [1.33, 6.25, 43.84], [2.06, 5.74, 42.52], [3.5, 6.25, 42.54], [4.21, 5.75, 41.26], [1.34, 6.25, 41.26], [3.48, 7.77, 39.98], [3.5, 6.25, 39.98], [4.21, 5.75, 38.69], [1.34, 6.25, 38.69], [2.06, 5.75, 37.41], [3.5, 6.25, 37.41], [4.21, 5.75, 36.13], [1.34, 6.25, 36.13], [2.06, 5.75, 34.87], [3.5, 6.25, 34.84], [4.21, 5.75, 33.53], [1.33, 6.26, 33.54], [2.21, 5.64, 32.5], [3.46, 6.27, 32.25], [0.8, 3.62, 44.89], [0.63, 2.22, 45.13], [1.38, 1.7, 43.86], [2.8, 2.21, 43.84], [3.53, 1.7, 42.52], [0.66, 2.21, 42.54], [1.38, 1.71, 41.26], [2.81, 2.21, 41.26], [0.64, 3.73, 39.98], [0.66, 2.21, 39.98], [1.38, 1.71, 38.69], [2.81, 2.21, 38.69], [3.53, 1.71, 37.41], [0.66, 2.21, 37.41], [1.38, 1.71, 36.13], [2.81, 2.21, 36.13], [3.53, 1.7, 34.87], [0.66, 2.21, 34.85], [1.38, 1.71, 33.53], [2.8, 2.22, 33.55], [3.68, 1.6, 32.5], [0.64, 2.22, 32.26], [3.69, 1.6, 44.89], [3.52, 0.2, 45.13], [4.16, 11.8, 43.86], [1.39, 0.19, 43.84], [2.01, 11.81, 42.52], [3.55, 0.19, 42.54], [4.16, 11.81, 41.26], [1.4, 0.19, 41.26], [3.53, 1.71, 39.98], [3.55, 0.19, 39.98], [4.16, 11.81, 38.69], [1.4, 0.19, 38.69], [2.01, 11.81, 37.41], [3.55, 0.19, 37.41], [4.16, 11.81, 36.13], [1.4, 0.19, 36.13], [2.01, 11.81, 34.87], [3.55, 0.19, 34.85], [4.15, 11.81, 33.53], [1.38, 0.2, 33.55], [2.15, 11.71, 32.5], [3.51, 0.21, 32.26]], "relaxed_positions_A": [[2.31, 10.37, 6.71], [2.38, 4.96, 6.86], [3.85, 12.05, 7.56], [3.94, 3.3, 7.7], [0.33, 7.64, 7.76], [2.53, 1.57, 8.7], [1.75, 9.35, 8.79], [1.75, 6.02, 8.91], [0.17, 11.0, 9.62], [0.22, 4.33, 9.79], [4.12, 7.92, 11.69], [4.18, 1.18, 11.98], [2.62, 6.2, 12.54], [2.61, 2.86, 12.76], [1.81, 10.65, 12.8], [4.01, 4.59, 13.76], [0.4, 8.92, 13.81], [0.52, 0.13, 14.03], [1.97, 7.25, 14.59], [2.02, 1.86, 14.88], [2.17, 10.26, 16.68], [2.23, 4.88, 16.97], [3.68, 11.99, 17.53], [3.8, 3.2, 17.75], [0.18, 7.53, 17.8], [2.39, 1.47, 18.76], [1.59, 9.26, 18.8], [1.58, 5.93, 19.02], [0.02, 10.94, 19.58], [0.07, 4.2, 19.87], [4.12, 7.92, 21.67], [4.18, 1.18, 21.96], [2.62, 6.2, 22.52], [2.61, 2.86, 22.74], [1.81, 10.65, 22.79], [4.01, 4.59, 23.75], [0.4, 8.92, 23.79], [0.52, 0.13, 24.01], [1.97, 7.25, 24.57], [2.02, 1.86, 24.86], [2.33, 10.34, 26.7], [2.25, 4.92, 26.9], [3.79, 12.07, 27.59], [3.83, 3.25, 27.68], [0.29, 7.65, 27.76], [2.49, 1.54, 28.79], [1.72, 9.32, 28.79], [1.63, 5.97, 28.96], [0.2, 11.0, 29.62], [-0.01, 4.37, 29.74], [2.16, 11.69, 44.91], [2.0, 10.3, 45.15], [2.75, 9.78, 43.88], [4.17, 10.29, 43.86], [0.6, 9.78, 42.54], [2.03, 10.28, 42.56], [2.75, 9.78, 41.28], [4.18, 10.28, 41.28], [2.01, 11.8, 40.0], [2.03, 10.28, 40.0], [2.75, 9.78, 38.71], [4.18, 10.28, 38.71], [0.59, 9.78, 37.43], [2.03, 10.28, 37.43], [2.75, 9.78, 36.15], [4.18, 10.28, 36.15], [0.6, 9.78, 34.88], [2.03, 10.28, 34.86], [2.75, 9.78, 33.53], [4.17, 10.29, 33.56], [0.74, 9.68, 32.49], [2.0, 10.3, 32.28], [0.75, 9.67, 44.91], [0.59, 8.28, 45.15], [1.33, 7.76, 43.88], [2.75, 8.27, 43.86], [3.48, 7.76, 42.54], [0.61, 8.26, 42.56], [1.33, 7.76, 41.28], [2.77, 8.26, 41.28], [0.59, 9.78, 40.0], [0.61, 8.26, 40.0], [1.33, 7.76, 38.71], [2.77, 8.26, 38.71], [3.48, 7.76, 37.43], [0.61, 8.26, 37.43], [1.33, 7.76, 36.15], [2.77, 8.26, 36.15], [3.49, 7.76, 34.88], [0.62, 8.26, 34.86], [1.34, 7.76, 33.53], [2.76, 8.27, 33.56], [3.63, 7.66, 32.5], [0.59, 8.28, 32.26], [2.22, 5.63, 44.91], [2.06, 4.24, 45.15], [2.8, 3.72, 43.88], [4.23, 4.23, 43.86], [0.65, 3.72, 42.54], [2.09, 4.22, 42.56], [2.8, 3.72, 41.28], [4.24, 4.22, 41.28], [2.07, 5.74, 40.0], [2.08, 4.22, 40.0], [2.8, 3.72, 38.71], [4.24, 4.22, 38.71], [0.65, 3.72, 37.43], [2.08, 4.22, 37.43], [2.8, 3.72, 36.15], [4.24, 4.22, 36.15], [0.66, 3.71, 34.87], [2.09, 4.22, 34.87], [2.82, 3.72, 33.53], [4.24, 4.23, 33.55], [0.79, 3.62, 32.46], [2.07, 4.24, 32.28], [3.64, 7.65, 44.91], [3.47, 6.26, 45.15], [4.22, 5.74, 43.88], [1.34, 6.25, 43.86], [2.07, 5.74, 42.54], [3.5, 6.24, 42.56], [4.22, 5.74, 41.28], [1.35, 6.24, 41.28], [3.48, 7.76, 40.0], [3.5, 6.24, 40.0], [4.22, 5.74, 38.71], [1.35, 6.24, 38.71], [2.07, 5.74, 37.43], [3.5, 6.24, 37.43], [4.22, 5.74, 36.15], [1.35, 6.24, 36.15], [2.07, 5.74, 34.88], [3.51, 6.24, 34.86], [4.23, 5.73, 33.53], [1.34, 6.25, 33.56], [2.22, 5.64, 32.5], [3.48, 6.26, 32.27], [0.8, 3.61, 44.91], [0.64, 2.22, 45.15], [1.39, 1.7, 43.88], [2.81, 2.21, 43.86], [3.54, 1.7, 42.54], [0.67, 2.2, 42.56], [1.38, 1.7, 41.28], [2.82, 2.2, 41.28], [0.65, 3.72, 40.0], [0.67, 2.2, 40.0], [1.38, 1.7, 38.71], [2.82, 2.2, 38.71], [3.54, 1.7, 37.43], [0.67, 2.2, 37.43], [1.38, 1.7, 36.15], [2.82, 2.2, 36.15], [3.54, 1.7, 34.88], [0.67, 2.2, 34.86], [1.4, 1.69, 33.53], [2.82, 2.21, 33.56], [3.69, 1.6, 32.5], [0.65, 2.21, 32.28], [3.69, 1.59, 44.91], [3.53, 0.2, 45.15], [4.17, 11.8, 43.88], [1.39, 0.19, 43.86], [2.01, 11.8, 42.54], [3.56, 0.18, 42.56], [4.16, 11.8, 41.28], [1.4, 0.18, 41.28], [3.54, 1.7, 40.0], [3.56, 0.18, 40.0], [4.16, 11.8, 38.71], [1.4, 0.18, 38.71], [2.01, 11.8, 37.43], [3.56, 0.18, 37.43], [4.16, 11.8, 36.15], [1.4, 0.18, 36.15], [2.01, 11.8, 34.88], [3.56, 0.18, 34.87], [4.17, 11.8, 33.54], [1.39, 0.18, 33.56], [2.16, 11.7, 32.49], [3.53, 0.2, 32.29]], "largest_force_eV_per_A": 0.144}, "run_times": ["structure search with the learned potential PET-MAD and D3 (182 atoms): 807 s on 16 vCPUs (AMD EPYC).", "r²SCAN+rVV10 potentials and edges of a bulk crystal in our DFT code, 2 runs (2 to 20 atoms): 5 to 7 s each on 16 vCPUs (AMD EPYC).", "HSE06 band edges of a bulk crystal in our DFT code, 2 runs (2 to 20 atoms): 6 to 35 s each on 16 vCPUs (AMD EPYC).", "r²SCAN+rVV10 relaxation of a slab in our DFT code, 3 runs (50 to 182 atoms): 122 to 1,235 s each on 16 vCPUs (Intel Xeon).", "r²SCAN+rVV10 single point of a slab in our DFT code, 3 runs (50 to 182 atoms): 47 to 179 s each on 16 vCPUs (Intel Xeon)."]}